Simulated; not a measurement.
{"reaction": "WCl6 + CH3C(O)OH → W(CH3C(O)O)Cl5 + HCl", "what": "Protolysis in the gas: the CH3C(O)O of CH3C(O)OH takes the place of Cl on W, and that leaves with its H.", "abbreviations": {"CH3C(O)O": "acetate"}, "about": "One reaction of two uncharged molecules in the gas. The first is a precursor for atomic layer or chemical vapour deposition, a fragment of one or the product of its earlier exchanges, and the other a co-reactant, etchant, by-product or radical that it may meet. Such reactions run where doses overlap, and are only analogues of those on a surface. The reaction was listed by rule, so the same pair may react faster in another way, and its molecules may never have been made. Each is taken as a monomer, though some, such as BH3 and many of Al's, dimerise. Formulas show which atoms are joined, and no multiple bonds.", "method": {"program": "PySCF 2.15.1, in Gaussian basis sets with density fitting. Elements beyond Kr have scalar-relativistic core potentials, and lighter ones no relativity.", "search": "The learned potential OrbMol-v2 searched each molecule's shapes, conformers and spins. It sought the path from random guesses with the bonds half made, and by drawing the free molecules together, and followed each saddle down on both sides. Isomers of one complex are taken to interconvert freely.", "structures": "The lowest few forms of each molecule and the lowest path's saddles were relaxed in ωB97X-D3(BJ), in def2-TZVP with def2-SVP on C and H. So were that path's intermediates, and the reactants' complex and the deepest one where the potential binds them by over 34 kJ/mol, in one whole spin. That functional also gave the harmonic vibrations (by finite differences), the dipoles, the Mayer bond orders and the Hirshfeld charges, whose free atoms are spherical, spin-restricted Hartree–Fock ones.", "energies": "Single points on those structures in def2-TZVPD, with no counterpoise correction. ωB97M-V is the main method, and each molecule has the spin that is lowest in it. Open shells are unrestricted, and so is a singlet saddle, pair's complex or molecule with a partly filled d shell, where ωB97X-D3(BJ) finds that lower. Those states were tested for stability only in that functional, from which the others start. The d⁰ molecules of Cr, Ru and Os were tested too, unless a doubt says otherwise, but are taken as open shells only where all four functionals prefer that by 8 kJ/mol or more, since exact exchange favours it. Other singlet molecules are restricted and untested. r²SCAN has no exact exchange, and usually puts barriers too low. Spin–orbit coupling is left out, but for the levels of free O, OH and halogen atoms, which are from separate first-order PBE0 runs in our DFT code.", "CCSD(T)": "On restricted Hartree–Fock orbitals with a frozen core, in def2-TZVPP, plus MP2's change on going to def2-QZVPP. It isn't extrapolated to a complete basis. Transition metals' outer s and p shells, and the d shells of Ga to Br and In to I, are correlated in these valence bases with no counterpoise correction, which overbinds their saddles and complexes (by up to 26 kJ/mol, or 39%, in a few tests in MP2).", "thermal_terms": "Ideal gases at 1 bar, of rigid rotors with unscaled harmonic vibrations, each in one conformer. The entropy of modes under about 100 cm⁻¹ is damped by Grimme's formula. All the methods share these terms.", "rates": "Transition-state theory from the free reactants over each saddle, with Eckart's tunnelling. That is in series with their meeting, as hard spheres 5 Å across, and with the products' parting, by detailed balance with such a meeting (or for a single product, with its falling apart at kT/h). They're forward rates, in the limit of high pressure, with any complex in a steady state. An error of 10 kJ/mol changes one eightfold at 300 °C. The shared entropies' error can be tenfold too, and isn't in the spread."}, "known_errors": ["Against measurements on small molecules, ωB97M-V missed three of our five marks. Its reaction enthalpies are off by 7 kJ/mol on average (8%) in 27 cases with no transition metal, which passed, and by 20 (24%) in 14 with one, which missed. Its 16 rates of abstraction are off threefold on average, which passed. Its 12 other rates are off twentyfold, and their changes between like cases by 106%, which missed. The worst are its only two of transition metals: Ti(NMe2)4 with NH3 is ten million times too slow, for no known reason, and Fe(CO)4 with H2, which changes spin, 20,000 times too fast. Its 20 activation energies are off by 7 kJ/mol (42%), which missed. In that order CCSD(T), which lacks that Ti case, is off by 6%, 16%, elevenfold, eightfold and 21%. Four more cases have no calculated rate. Nearly all the rates are of silanes and germanes, and none is of Mo, W, Ru, Rh or Ir, nor of an exchange between centres, a silylation, an addition to an oxo or a transfer of O.", "In 47 random cases with a rate, most of them small, a separate search from other random starts gave one over ten times higher in 1 (2%), by 300,000 times, and over ten times lower in 2.", "DFT refines only the potential's lowest saddle for a stage, unless that fails. "], "molecules": {"WCl6": {"spin": "singlet", "reacting_bonds": ["W–Cl 2.27 Å, order 1.17"], "charges_e": ["W +0.57"], "dipole_D": 0.01, "symmetry_number": 24}, "CH3C(O)OH": {"spin": "singlet", "reacting_bonds": ["H–O 0.97 Å, order 0.95"], "dipole_D": 1.77, "symmetry_number": 1}, "W(CH3C(O)O)Cl5": {"spin": "singlet", "reacting_bonds": ["W–O 1.84 Å, order 1.17; summed over that group's 2 donor atoms, 1.21"], "charges_e": ["W +0.63"], "dipole_D": 2.62, "symmetry_number": 1}, "HCl": {"spin": "singlet", "reacting_bonds": ["H–Cl 1.28 Å, order 0.99"], "dipole_D": 1.26, "symmetry_number": 1}}, "reaction_enthalpy_at_298_K_kJ_mol": {"ωB97M-V": -3.3, "PW6B95-D3(BJ)": 6.0, "PBE0-D3(BJ)": 8.6, "r²SCAN-D4": 2.7, "CCSD(T)": -6.9, "range": "15.5 kJ/mol, of values near zero", "signs": "differ"}, "of_which_zero_point_kJ_mol": -13.2, "reaction_entropy_at_298_K_J_mol_K": 0.3, "ωB97M-V_reaction_free_energy_at_1_bar_kJ_mol": {"100 °C": -3.0, "200 °C": -2.7, "300 °C": -2.4, "400 °C": -2.3}, "paths": [{"whole_spin": "singlet", "tries": 128, "path": "The lowest found. A lower one may exist.", "stages": [{"saddle_between": "the reactants' complex and the products' complex, by descents on the potential, whose saddle is like this one", "imaginary_mode_cm-1": "164i", "enthalpy_over_the_free_reactants_at_298_K_kJ_mol": {"ωB97M-V": 67.4, "PW6B95-D3(BJ)": 78.1, "PBE0-D3(BJ)": 78.4, "r²SCAN-D4": 75.6, "range": "11.0 kJ/mol, 15% of their mean size", "signs": "agree"}, "of_which_zero_point_kJ_mol": -6.6, "entropy_at_298_K_J_mol_K": -172.2, "parting": ["W–Cl 2.92 Å, order 0.42", "H–O 1.45 Å, order 0.22"], "forming": ["W–O 1.95 Å, order 0.82; summed over that group's 2 donor atoms, 0.85", "H–Cl 1.39 Å, order 0.74"], "charge_on_the_first_reactants_atoms_e": -0.06, "structure_Å": "W 0.00 0.00 0.00; Cl 1.62 1.61 0.12; Cl -2.27 -0.44 -0.12; Cl 0.01 -1.84 -1.44; Cl -1.38 2.53 0.45; Cl -0.46 0.11 2.22; Cl 1.73 -1.31 0.80; C -1.02 0.73 -3.96; H -1.76 1.19 -4.63; H 0.00 0.91 -4.31; H -1.17 -0.36 -3.92; C -1.17 1.27 -2.57; O -0.23 0.87 -1.73; O -2.07 2.02 -2.23; H -1.85 2.40 -0.85"}]}], "rates": {"°C": [100, 200, 300, 400], "log10_rate_constant_cm3_per_molecule_and_s": {"ωB97M-V": [-24.9, -22.7, -21.2, -20.2], "PW6B95-D3(BJ)": [-26.4, -23.9, -22.2, -21.0], "PBE0-D3(BJ)": [-26.4, -23.9, -22.2, -21.0], "r²SCAN-D4": [-26.0, -23.6, -22.0, -20.8], "range": [1.5, 1.2, 1.0, 0.8]}, "ωB97M-V_log10_chance_per_collision": [-15.3, -13.2, -11.8, -10.8], "ωB97M-V_limited_at_300_°C_by": "a saddle", "ωB97M-V_tunnelling_factor_at_the_highest_saddle": [1.0, 1.0, 1.0, 1.0]}, "doubts": ["Some of these results are doubtful; see the notes after them."], "notes_on_the_results": {"doubts": ["On the potential the singlet saddle's descent towards the reactants stops in a strained form, about 32 kJ/mol over them. The way between the two wasn't sought, so the barrier may be higher."]}, "run_times": ["search over shapes, conformers and spins, with the learned potential OrbMol-v2, 4 runs (2 to 13 atoms): 10 to 59 s each on 4 vCPUs (AMD EPYC).", "ωB97X-D3(BJ) relaxations and vibrations, and single points in four functionals, in PySCF (7 atoms): 543 s on 8 vCPUs (AMD EPYC).", "ωB97X-D3(BJ) relaxations and vibrations, and single points in four functionals, in PySCF, 2 runs (2 to 8 atoms): 8 to 142 s each on 4 vCPUs (AMD EPYC).", "ωB97X-D3(BJ) relaxations and vibrations, and single points in four functionals, in PySCF (13 atoms): 3,573 s on 16 vCPUs (AMD EPYC).", "search for a reaction's path, with the learned potential OrbMol-v2, 2 runs (15 atoms): 229 to 399 s each on 16 vCPUs (AMD EPYC, Intel Xeon).", "ωB97X-D3(BJ) saddle search and vibrations, and single points in four functionals, in PySCF (15 atoms): 3,008 s on 16 vCPUs (AMD EPYC).", "CCSD(T) in a triple-zeta basis, and MP2 in that and a quadruple-zeta one, in PySCF (7 atoms): 1,409 s on 16 vCPUs (AMD EPYC).", "CCSD(T) in a triple-zeta basis, and MP2 in that and a quadruple-zeta one, in PySCF (8 atoms): 94 s on 8 vCPUs (AMD EPYC).", "CCSD(T) in a triple-zeta basis, and MP2 in that and a quadruple-zeta one, in PySCF (13 atoms): 5,395 s on 32 vCPUs (AMD EPYC).", "CCSD(T) in a triple-zeta basis, and MP2 in that and a quadruple-zeta one, in PySCF (2 atoms): 4 s on 4 vCPUs (AMD EPYC)."]}